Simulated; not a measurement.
{"material": "amorphous Al₆₃Si₂₁Sc₁₆ oxide", "family": "silicate, aluminate and oxynitride glasses", "design": {"Al": 63, "Mg": 0, "Sr": 0, "La": 0, "Y": 0, "Sc": 16, "Ta": 0, "Ti": 0, "nitrogen": 0}, "nominal_atomic_percent": {"Al": 24.18, "Si": 8.06, "Sc": 6.14, "O": 61.61}, "method": "One small cell of this glass, which a learned potential quenched from the melt. r²SCAN in the DFT code relaxed the atoms without spin, in a cell whose volume the potential had set, and HSE06 was run on the result. A gap lies between a cell's highest filled and lowest empty levels at Γ, so tail and defect states count. The formation energy is from the elements' crystals and O₂ and N₂ molecules, with no correction. The quench is many orders of magnitude faster than any real melt's, and the glass has no hydrogen or pores, so a deposited film may be denser or lighter. This composition may crystallise or unmix when it is really melted.", "check_against_measurements": "None of these values has been checked against measurements.", "atoms_in_the_cell": {"Al": 20, "O": 50, "Sc": 4, "Si": 7}, "shows_crystalline_order": false, "formation_energy_ev_per_atom": -3.137, "r2scan_gap_ev": 4.304, "hse06_gap_ev": 5.614, "relaxation": {"converged": true, "steps": 9, "energy_change_ev": -0.123, "largest_force_left_ev_per_angstrom": 0.064}, "structure_from_the_learned_potential": {"cubic_cell_side_angstrom": 9.969, "positions_angstrom": {"Al": [[5.176, 2.824, 1.246], [7.057, 0.416, 6.68], [2.006, 4.996, 7.999], [5.41, 9.676, 1.776], [5.377, 6.148, 0.441], [7.246, 0.785, 9.555], [3.673, 7.596, 8.158], [0.128, 0.53, 8.144], [2.273, 9.636, 3.058], [7.216, 3.894, 9.637], [0.371, 1.086, 0.849], [3.68, 5.024, 2.918], [5.284, 8.581, 4.697], [0.249, 7.879, 2.121], [2.89, 9.883, 5.742], [6.871, 8.104, 9.243], [4.41, 5.714, 5.92], [0.02, 0.596, 5.423], [8.656, 5.754, 3.881], [2.073, 2.684, 6.271]], "O": [[2.087, 4.311, 2.495], [5.735, 4.488, 0.449], [1.06, 4.306, 6.612], [2.066, 7.761, 2.503], [8.321, 7.254, 8.572], [4.088, 6.357, 1.704], [0.149, 6.998, 0.575], [5.287, 7.242, 8.984], [6.632, 2.296, 0.149], [9.138, 1.583, 4.328], [6.834, 7.009, 0.938], [0.498, 2.538, 1.854], [4.665, 3.632, 2.814], [7.095, 6.245, 3.413], [3.725, 2.501, 0.326], [1.467, 3.092, 4.533], [5.263, 7.154, 5.616], [6.579, 2.031, 7.203], [6.094, 0.009, 5.319], [9.009, 0.929, 9.593], [5.939, 8.48, 2.991], [3.281, 8.908, 7.108], [7.181, 4.471, 7.957], [1.741, 4.251, 9.665], [3.8, 9.129, 1.425], [1.026, 1.318, 6.763], [5.385, 1.318, 2.261], [6.668, 9.438, 0.605], [8.838, 0.209, 6.712], [8.571, 8.28, 2.6], [3.408, 1.635, 5.663], [0.159, 6.152, 2.954], [2.668, 1.452, 2.886], [8.178, 3.657, 5.927], [6.802, 9.602, 8.227], [1.348, 9.659, 4.706], [0.786, 9.685, 1.859], [3.747, 9.349, 4.216], [2.768, 7.387, 9.695], [8.82, 4.343, 0.054], [0.526, 8.874, 8.602], [2.882, 3.211, 7.821], [3.359, 5.986, 7.377], [0.66, 6.221, 8.146], [1.414, 1.519, 9.397], [5.364, 4.239, 6.063], [6.679, 2.575, 4.318], [8.876, 4.051, 3.49], [9.386, 6.064, 5.446], [3.234, 5.489, 4.569]], "Sc": [[9.082, 5.22, 7.196], [0.308, 4.798, 1.192], [1.198, 5.171, 4.646], [4.856, 1.881, 4.124]], "Si": [[1.706, 2.73, 2.946], [9.913, 7.443, 8.984], [8.228, 2.887, 4.408], [7.178, 7.527, 2.465], [6.66, 3.537, 6.68], [2.49, 2.776, 9.359], [3.117, 7.68, 1.252]]}}, "structure_relaxed_by_dft": {"cubic_cell_side_angstrom": 9.969, "positions_angstrom": {"Al": [[5.163, 2.817, 1.258], [7.055, 0.383, 6.649], [2.008, 4.995, 7.981], [5.432, 9.679, 1.768], [5.383, 6.166, 0.444], [7.203, 0.812, 9.468], [3.662, 7.612, 8.16], [0.105, 0.513, 8.114], [2.279, 9.659, 3.048], [7.207, 3.911, 9.688], [0.355, 1.094, 0.818], [3.717, 5.014, 2.938], [5.278, 8.583, 4.692], [0.246, 7.88, 2.102], [2.877, 9.88, 5.738], [6.861, 8.115, 9.238], [4.456, 5.717, 5.956], [9.963, 0.582, 5.401], [8.638, 5.716, 3.842], [2.051, 2.664, 6.259]], "O": [[2.102, 4.322, 2.546], [5.704, 4.503, 0.445], [1.089, 4.333, 6.562], [2.056, 7.764, 2.499], [8.326, 7.266, 8.572], [4.095, 6.358, 1.716], [0.159, 6.999, 0.56], [5.279, 7.249, 8.985], [6.615, 2.303, 0.153], [9.075, 1.557, 4.323], [6.838, 7.032, 0.934], [0.536, 2.549, 1.824], [4.698, 3.628, 2.821], [7.089, 6.241, 3.398], [3.709, 2.515, 0.33], [1.425, 3.061, 4.52], [5.296, 7.165, 5.628], [6.678, 2.001, 7.271], [6.05, 0.04, 5.301], [8.984, 0.945, 9.547], [5.964, 8.493, 2.996], [3.283, 8.903, 7.093], [7.27, 4.444, 8.002], [1.741, 4.26, 9.649], [3.816, 9.124, 1.435], [0.972, 1.328, 6.744], [5.402, 1.316, 2.28], [6.668, 9.473, 0.57], [8.829, 0.134, 6.68], [8.584, 8.287, 2.594], [3.389, 1.627, 5.654], [0.142, 6.133, 2.931], [2.692, 1.46, 2.902], [8.215, 3.669, 5.941], [6.769, 9.577, 8.189], [1.339, 9.662, 4.694], [0.792, 9.696, 1.839], [3.743, 9.352, 4.209], [2.775, 7.396, 9.706], [8.754, 4.363, 0.257], [0.53, 8.874, 8.611], [2.854, 3.201, 7.806], [3.371, 5.993, 7.394], [0.641, 6.22, 8.124], [1.413, 1.52, 9.384], [5.413, 4.264, 6.176], [6.639, 2.585, 4.459], [8.813, 4.02, 3.474], [9.394, 6.062, 5.384], [3.278, 5.478, 4.595]], "Sc": [[9.078, 5.281, 7.124], [0.325, 4.815, 1.192], [1.224, 5.14, 4.605], [4.865, 1.821, 4.157]], "Si": [[1.718, 2.725, 2.938], [9.912, 7.442, 8.975], [8.195, 2.88, 4.428], [7.191, 7.535, 2.463], [6.718, 3.515, 6.731], [2.487, 2.773, 9.346], [3.116, 7.681, 1.263]]}}, "run_times": ["a learned potential's quench at 7 K/ps in LAMMPS, 4 melts to a run, 4 runs (399 to 401 atoms): 3,397 to 5,427 s each on 4 vCPUs (AMD EPYC, Intel Xeon).", "a learned potential's quench of 6 small cells in LAMMPS (78 atoms): 309 s on 4 vCPUs (AMD EPYC).", "r²SCAN relaxation, 6 runs (78 to 81 atoms): 14 to 43 s each on 16 vCPUs (AMD EPYC).", "r²SCAN single point, 6 runs (78 to 81 atoms): 5 to 9 s each on 16 vCPUs (AMD EPYC, Intel Xeon).", "HSE06 single point, 6 runs (78 to 81 atoms): 15 to 28 s each on 16 vCPUs (AMD EPYC, Intel Xeon)."]}